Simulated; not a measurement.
{"material": "P2₁/c BaO₂H₂(001) on P6₃/mmc SrAgP(0001)", "family": "junctions of semiconductors and insulators", "design": {"substrate": "SrAgP", "film": "BaO2H2", "fit": 1}, "method": "One abrupt interface between two stoichiometric slabs in vacuum, at 0 K, with the film strained to the substrate. Indices are on the axes of each space group's standard setting. Each crystal was relaxed beforehand in r²SCAN+rVV10 in VASP. The learned potential PET-MAD ranked its faces and endings, and with D3 chose the arrangement, and but for magnetic metals and some other magnets set the film's thinning and inner displacements and each slab's far face, which DFT holds as they are. r²SCAN+rVV10 in our DFT code (PAW, 480 eV, dipole correction) relaxed up to 6 Å on each side of the interface, and the same atoms of each slab alone, for up to three pairs of endings. The values are those of the pair with the highest work of separation less the cost of its two cuts, which is the potential's less what the bare slabs gain in DFT. A further search with PET-MAD and D3 then tried the pairs of endings for which the first had kept no abrupt placing, and kept the lowest abrupt one or, failing that, the lowest that reacts. Its best pair of endings was relaxed in the same way, with its next if that was within 0.5 J/m², unless the potential put them over 1.5 J/m² behind the first search's best. They're ranked against single points of the first search's leading pair on that build, whose relaxed bare film they use where they share it. In that ranking the cuts' costs are from the bare slabs' DFT energies, with the potential's allowance for one face of a slab having relaxed more than the other. Any lead of under 0.4 J/m² then counts as a tie. Band edges are those of the unstrained bulk crystals in HSE06, plus any spin–orbit shift, lined up by the atoms' potentials in each slab's middle, and followed to the interface along any field there. The spin–orbit shifts of SrAgP and BaO₂H₂ are from r²SCAN in VASP.", "check_against_measurements": {"summary": "The valence offsets were compared with published measurements on 103 pairs, whatever face was measured, and the conduction offsets on 40, many of them derived from measured gaps. They were 0.91 and 0.93 eV off (root mean square). Half of the valence offsets were within 0.38 eV, but 19 missed by over 1 eV, and the worst by 3.9 eV. Sorted afterwards, those with a face that is said to be made neutral by a partly filled plane, or with a warning of a field, did no better than predicting no change, and those with a gap of over 6 eV were about 1.2 eV off. The work and the dipole are unchecked. About a fifth of the library was added after this comparison: most of its magnets, ordered alloys and semimetals, every crystal of over 24 atoms, and those with Pr, Nd or a noble gas.", "properties": {"valence offset": {"bar": "missed, with a mean error in a change of 0.92 eV, against a bar of 0.35 and 1.76 for predicting no change", "least_change_taken_as_resolved": "0.95 eV"}, "conduction offset": {"bar": "missed, with a mean error in a change of 0.70 eV, against a bar of 0.35 and 1.42 for predicting no change", "least_change_taken_as_resolved": "0.95 eV"}}}, "warnings": ["Only those faces of BaO₂H₂ that have small cells were tried, so it may have one of lower energy.", "Nothing tests how far the two crystals would react in time, or whether this interface could be grown. Other faces, endings or oxygen contents can give very different values."], "caution": "Some of these results are doubtful; see the notes after them.", "substrate": {"formula": "SrAgP", "space_group": "P6_3/mmc", "lattice_lengths_A": [4.394, 4.394, 8.251], "face": "(0001)", "cells_in_the_ending": 2, "outer_planes_before_relaxing": "Sr, Ag₂P₂ at 2.1 Å", "on_the_relaxed_bare_face": "each element's outermost atom lies at a depth of 0.0 Å for Sr, 1.5 Å for Ag and 1.5 Å for P", "hse06_gap_eV": 0.94, "r2scan_rvv10_gap_without_spin_orbit_coupling_eV": 0.6, "spin_orbit_coupling_included": true, "bare_ionisation_energy_eV": 1.46, "bare_electron_affinity_eV": 0.52}, "film": {"formula": "BaO2H2", "space_group": "P2_1/c", "lattice_lengths_A": [6.698, 7.79, 10.963], "face": "(001)", "cells_in_the_ending": 1, "outer_planes_before_relaxing": "BaO, BaO₂H₃ at 0.7 Å, O at 0.9 Å, H at 1.5 Å", "on_the_relaxed_bare_face": "each element's outermost atom lies at a depth of 0.0 Å for H, 0.0 Å for Ba and 0.1 Å for O", "note": "The lattice lengths are the unstrained crystal's, and the bare levels the strained film's.", "hse06_gap_eV": 6.48, "r2scan_rvv10_gap_without_spin_orbit_coupling_eV": 5.38, "spin_orbit_coupling_included": true, "bare_ionisation_energy_eV": 5.76, "bare_electron_affinity_eV": -0.72}, "fit": "2 cells of BaO₂H₂(001) on 6 of SrAgP(0001), with [010] along [01-10], in 100.3 Å² and 268 atoms; the film is strained by −1.6% and −2.3% in the plane and +1.9% along its normal", "values": {"valence_offset_eV": -4.84, "conduction_offset_eV": 0.7, "work_of_separation_J_per_m2": 1.25, "shortest_distance_across_A": 2.47, "interface_dipole_eV": -0.55, "alignment": "straddling (type I), with the lower conduction edge in SrAgP and the higher valence edge in SrAgP"}, "standard_errors": {}, "definitions": {"valence_offset_eV": "The film's valence edge less the substrate's.", "conduction_offset_eV": "The film's conduction edge less the substrate's.", "work_of_separation_J_per_m2": "The energy to part the interface into two relaxed slabs, with the film still strained.", "shortest_distance_across_A": "The shortest distance between an atom of the substrate and one of the film.", "interface_dipole_eV": "How far joining raises the film's levels against the substrate's, from where a common vacuum level puts them."}, "search": ["the learned potential PET-MAD, with D3's dispersion, relaxed 32 placings of 2 pairs of endings in its first search and 32 more in its further one, and has a work of separation of 1.34 J/m² for the reported placing", "SrAgP(0001) is made neutral by a partly filled outer plane, and ends, before relaxing and in 2 cells of its face, in Sr, Ag₂P₂ at 2.1 Å", "BaO₂H₂ ends, before relaxing and in one cell of its face, in BaO, BaO₂H₃ at 0.7 Å, O at 0.9 Å, H at 1.5 Å"], "other_endings": ["in the same functional, on the later build, with SrAgP ending in AgP, Sr₂ at 2.1 Å, which ranks 0.88 J/m² behind: valence offset −2.68 eV, conduction offset +2.86 eV, dipole −1.49 eV and work of separation 0.52 J/m², with a bare ionisation energy of 4.56 eV for SrAgP and O–Ag nearest across (its joined cell's furthest atom, of H, moved 1.98 Å; less sure, for a rearranged joined cell and a rearranged bare slab)"], "bonding": "shortest distance across 2.47 Å (O–Sr, the film's atom first); contacts within 1.17 times their covalent radii and 0.7 Å of both atoms' shortest: O–Sr 7.0 per nm² at 2.47–2.56 Å, H–Sr 1.0 per nm² at 2.62 Å, Ba–P 4.0 per nm² at 3.21–3.61 Å, Ba–Ag 5.0 per nm² at 3.31–3.76 Å", "structure": {"cell_A": [[-6.591, -3.805, 0.0], [6.591, -11.416, 0.0], [0.0, 0.0, 56.0]], "symbols": "Sr Ag P Ag P Sr Sr Ag P Ag P Sr Sr Ag P Ag P Sr Sr Ag P Ag P Sr Sr Ag P Ag P Sr Sr Ag P Ag P Sr Sr Ag P Ag P Sr Sr Ag P Ag P Sr Sr Ag P Ag P Sr Sr Ag P Ag P Sr Sr Ag P Ag P Sr Sr Ag P Ag P Sr Sr Ag P Ag P Sr Sr Ag P Ag P Sr Sr Ag P Ag P Sr Sr Ag P Ag P Sr Sr Ag P Ag P Sr Sr Ag P Ag P Sr Ba O H O H O Ba H O H H O H Ba O H O H O Ba Ba O H O H O Ba H O H H O H Ba O H O H O Ba Ba O H O H O Ba H O H H O H Ba O H O H O Ba Ba O H O H O Ba H O H H O H Ba O H O H O Ba Ba O H O H O Ba H O H H O H Ba O H O H O Ba Ba O H O H O Ba H O H H O H Ba O H O H O Ba Ba O H O H O Ba H O H H O H Ba O H O H O Ba Ba O H O H O Ba H O H H O H Ba O H O H O Ba", "substrate_atoms": 108, "positions_from_the_learned_potential_A": [[-2.11, -11.36, 6.59], [-0.12, -5.14, 8.05], [2.2, -6.34, 8.12], [-2.11, -8.83, 8.33], [-0.03, -10.17, 8.48], [4.36, -7.63, 10.34], [0.04, -7.59, 10.28], [2.2, -6.34, 12.37], [0.0, -5.07, 12.37], [0.0, -10.15, 12.37], [-2.2, -8.88, 12.37], [4.39, -7.61, 14.43], [0.0, -7.61, 14.43], [0.0, -5.07, 16.5], [2.2, -6.34, 16.5], [-2.2, -8.88, 16.5], [0.0, -10.15, 16.5], [4.39, -7.61, 18.56], [0.0, -7.61, 18.56], [2.2, -6.34, 20.62], [0.0, -5.07, 20.62], [0.0, -10.15, 20.62], [-2.2, -8.88, 20.62], [4.39, -7.61, 22.69], [0.0, -7.61, 22.69], [0.0, -5.07, 24.75], [2.2, -6.34, 24.75], [-2.2, -8.88, 24.75], [0.0, -10.15, 24.75], [-2.19, -11.38, 26.89], [0.05, -7.65, 26.87], [2.26, -6.38, 29.02], [-0.01, -5.07, 28.82], [-0.02, -10.14, 29.05], [-2.2, -8.88, 28.74], [-0.31, -7.34, 30.89], [-4.31, -7.56, 6.59], [-2.31, -1.34, 8.05], [0.0, -2.54, 8.12], [-4.31, -5.02, 8.33], [-2.23, -6.36, 8.48], [2.16, -3.83, 10.34], [-2.15, -3.78, 10.28], [0.0, -2.54, 12.37], [-2.2, -1.27, 12.37], [-2.2, -6.34, 12.37], [-4.39, -5.07, 12.37], [2.2, -3.81, 14.43], [-2.2, -3.81, 14.43], [-2.2, -1.27, 16.5], [0.0, -2.54, 16.5], [-4.39, -5.07, 16.5], [-2.2, -6.34, 16.5], [2.2, -3.81, 18.56], [-2.2, -3.81, 18.56], [0.0, -2.54, 20.62], [-2.2, -1.27, 20.62], [-2.2, -6.34, 20.62], [-4.39, -5.07, 20.62], [2.2, -3.81, 22.69], [-2.2, -3.81, 22.69], [-2.2, -1.27, 24.75], [0.0, -2.54, 24.75], [-4.39, -5.07, 24.75], [-2.2, -6.34, 24.75], [2.14, -3.87, 26.83], [-2.16, -3.78, 26.75], [0.04, -2.53, 29.02], [-2.14, -1.28, 28.77], [-2.26, -6.39, 28.65], [-4.42, -5.11, 28.61], [-2.52, -3.93, 30.48], [0.09, -15.17, 6.59], [2.08, -8.95, 8.05], [4.39, -10.15, 8.12], [0.08, -12.64, 8.33], [2.16, -13.97, 8.48], [-0.03, -0.02, 10.34], [2.24, -11.39, 10.28], [4.39, -10.15, 12.37], [2.2, -8.88, 12.37], [2.2, -13.95, 12.37], [0.0, -12.68, 12.37], [0.0, 0.0, 14.43], [2.2, -11.42, 14.43], [2.2, -8.88, 16.5], [4.39, -10.15, 16.5], [0.0, -12.68, 16.5], [2.2, -13.95, 16.5], [0.0, 0.0, 18.56], [2.2, -11.42, 18.56], [4.39, -10.15, 20.62], [2.2, -8.88, 20.62], [2.2, -13.95, 20.62], [0.0, -12.68, 20.62], [0.0, 0.0, 22.69], [2.2, -11.42, 22.69], [2.2, -8.88, 24.75], [4.39, -10.15, 24.75], [0.0, -12.68, 24.75], [2.2, -13.95, 24.75], [6.54, -11.44, 26.82], [2.2, -11.34, 26.84], [4.45, -10.06, 28.91], [2.18, -8.88, 29.15], [2.12, -13.96, 28.64], [0.03, -12.61, 28.67], [2.54, -11.59, 30.83], [-2.22, -1.39, 49.41], [1.71, -4.63, 49.2], [0.46, -2.33, 49.26], [-1.46, -3.92, 49.03], [-0.57, -4.19, 49.3], [0.55, -1.49, 48.78], [-3.3, -5.74, 48.64], [1.4, -4.19, 48.41], [-1.5, -7.75, 48.91], [1.36, -14.21, 49.36], [1.12, -2.55, 47.4], [1.57, -3.22, 46.83], [-1.4, -6.92, 47.0], [-3.3, -9.21, 46.84], [-3.9, -3.95, 46.55], [0.37, -6.43, 46.62], [-2.19, -1.31, 46.84], [-3.77, -3.14, 47.06], [-1.74, -6.28, 46.36], [-1.0, -3.64, 46.06], [-4.02, -5.88, 44.69], [0.04, -1.53, 44.53], [1.68, -4.7, 44.19], [-2.98, -8.27, 44.15], [0.43, -14.95, 44.16], [0.73, -4.8, 44.06], [-0.48, -7.33, 44.04], [-0.61, -1.26, 43.85], [-2.41, -3.9, 43.81], [-2.08, -4.65, 43.25], [1.3, -5.93, 42.83], [4.92, -12.38, 42.27], [-3.47, -3.61, 42.24], [-0.31, -3.24, 42.04], [-1.52, -5.78, 42.02], [-4.5, -5.13, 41.91], [-4.4, -6.1, 41.92], [-2.47, -5.88, 41.89], [-4.07, -3.31, 41.53], [-3.34, -8.5, 41.33], [0.12, -6.87, 40.04], [0.93, -4.42, 39.81], [-0.42, -1.73, 39.46], [-1.62, -3.2, 39.43], [-0.94, -3.89, 39.42], [0.07, -0.89, 39.35], [-3.69, -4.96, 39.32], [0.97, -3.66, 39.19], [-2.4, -7.26, 39.12], [-1.97, -7.94, 38.56], [0.79, -1.94, 38.1], [1.22, -2.63, 37.54], [-2.15, -6.23, 37.47], [2.51, -4.93, 37.34], [-4.56, -3.28, 37.31], [-0.24, -5.99, 37.23], [0.44, -6.69, 37.22], [-4.06, -2.44, 37.19], [-2.18, -5.54, 36.79], [-1.33, -3.1, 36.68], [-4.53, -5.22, 35.33], [-0.57, -0.88, 35.03], [1.09, -4.06, 34.55], [-3.66, -7.56, 34.69], [-3.37, -8.46, 34.47], [0.12, -4.11, 34.41], [-1.01, -6.81, 34.6], [5.24, -11.74, 34.91], [-2.88, -3.3, 34.43], [-2.51, -4.04, 33.9], [0.67, -5.42, 33.07], [1.09, -6.15, 32.58], [-3.97, -3.02, 32.68], [-0.95, -2.24, 32.83], [-2.07, -5.36, 32.41], [-5.02, -5.11, 31.47], [-5.03, -5.41, 32.39], [-3.04, -5.44, 32.55], [-3.97, -2.43, 31.91], [-4.06, -7.88, 31.55], [1.07, -7.1, 49.41], [5.01, -10.34, 49.2], [3.75, -8.04, 49.26], [1.84, -9.63, 49.03], [2.73, -9.89, 49.3], [3.84, -7.2, 48.78], [-0.01, -11.45, 48.64], [4.69, -9.9, 48.41], [1.8, -13.45, 48.91], [-1.94, -8.5, 49.36], [4.42, -8.26, 47.4], [4.86, -8.92, 46.83], [1.89, -12.63, 47.0], [-0.01, -14.91, 46.84], [-0.6, -9.65, 46.55], [3.67, -12.14, 46.62], [1.11, -7.02, 46.84], [-0.47, -8.85, 47.06], [1.55, -11.99, 46.36], [2.3, -9.35, 46.06], [-0.73, -11.59, 44.69], [3.33, -7.24, 44.53], [4.98, -10.4, 44.19], [0.31, -13.98, 44.15], [-2.87, -9.25, 44.16], [4.02, -10.51, 44.06], [2.82, -13.04, 44.04], [2.68, -6.96, 43.85], [0.89, -9.61, 43.81], [1.21, -10.35, 43.25], [4.59, -11.64, 42.83], [1.62, -6.67, 42.27], [-0.17, -9.32, 42.24], [2.99, -8.95, 42.04], [1.78, -11.49, 42.02], [-1.21, -10.84, 41.91], [-1.1, -11.81, 41.92], [0.83, -11.59, 41.89], [-0.78, -9.02, 41.53], [-0.05, -14.2, 41.33], [3.41, -12.58, 40.04], [4.23, -10.12, 39.81], [2.87, -7.44, 39.46], [1.68, -8.91, 39.43], [2.36, -9.6, 39.42], [3.37, -6.6, 39.35], [-0.39, -10.67, 39.32], [4.27, -9.37, 39.19], [0.9, -12.97, 39.12], [1.33, -13.65, 38.56], [4.08, -7.65, 38.1], [4.51, -8.33, 37.54], [1.15, -11.94, 37.47], [5.81, -10.64, 37.34], [-1.26, -8.99, 37.31], [3.06, -11.7, 37.23], [3.73, -12.4, 37.22], [-0.76, -8.15, 37.19], [1.16, -11.24, 36.79], [2.01, -8.74, 36.71], [-1.12, -10.88, 35.32], [2.93, -6.69, 35.03], [4.75, -9.72, 34.72], [0.01, -13.36, 34.47], [0.05, -14.32, 34.6], [3.8, -9.93, 34.81], [2.43, -12.33, 34.67], [2.15, -6.27, 34.65], [0.59, -8.93, 34.54], [0.71, -9.61, 33.85], [4.17, -10.75, 33.31], [4.34, -11.25, 32.48], [-1.58, -9.42, 32.51], [2.66, -8.32, 32.82], [1.19, -10.85, 32.72], [-1.54, -11.09, 31.38], [-1.46, -11.44, 32.28], [0.24, -10.93, 32.51], [-1.72, -8.46, 32.52], [-0.16, -13.7, 31.74]], "relaxed_positions_A": [[-2.11, -11.36, 6.59], [-0.12, -5.14, 8.05], [2.2, -6.34, 8.12], [-2.11, -8.83, 8.33], [-0.03, -10.17, 8.48], [4.36, -7.63, 10.34], [0.04, -7.59, 10.28], [2.2, -6.34, 12.37], [0.0, -5.07, 12.37], [0.0, -10.15, 12.37], [-2.2, -8.88, 12.37], [4.39, -7.61, 14.43], [0.0, -7.61, 14.43], [0.0, -5.07, 16.5], [2.2, -6.34, 16.5], [-2.2, -8.88, 16.5], [0.0, -10.15, 16.5], [4.39, -7.61, 18.56], [0.0, -7.61, 18.56], [2.2, -6.34, 20.62], [0.0, -5.07, 20.62], [0.0, -10.15, 20.62], [-2.2, -8.88, 20.62], [4.39, -7.61, 22.69], [0.0, -7.61, 22.69], [0.0, -5.07, 24.75], [2.2, -6.34, 24.75], [-2.2, -8.88, 24.75], [0.0, -10.15, 24.75], [-2.17, -11.38, 26.86], [0.03, -7.64, 26.83], [2.25, -6.39, 28.99], [-0.01, -5.04, 28.93], [-0.03, -10.14, 29.06], [-2.19, -8.87, 28.76], [-0.26, -7.41, 30.84], [-4.31, -7.56, 6.59], [-2.31, -1.34, 8.05], [0.0, -2.54, 8.12], [-4.31, -5.02, 8.33], [-2.23, -6.36, 8.48], [2.16, -3.83, 10.34], [-2.15, -3.78, 10.28], [0.0, -2.54, 12.37], [-2.2, -1.27, 12.37], [-2.2, -6.34, 12.37], [-4.39, -5.07, 12.37], [2.2, -3.81, 14.43], [-2.2, -3.81, 14.43], [-2.2, -1.27, 16.5], [0.0, -2.54, 16.5], [-4.39, -5.07, 16.5], [-2.2, -6.34, 16.5], [2.2, -3.81, 18.56], [-2.2, -3.81, 18.56], [0.0, -2.54, 20.62], [-2.2, -1.27, 20.62], [-2.2, -6.34, 20.62], [-4.39, -5.07, 20.62], [2.2, -3.81, 22.69], [-2.2, -3.81, 22.69], [-2.2, -1.27, 24.75], [0.0, -2.54, 24.75], [-4.39, -5.07, 24.75], [-2.2, -6.34, 24.75], [2.13, -3.85, 26.82], [-2.16, -3.78, 26.73], [-0.0, -2.51, 29.06], [-2.16, -1.27, 28.77], [-2.27, -6.38, 28.68], [-4.46, -5.11, 28.69], [-2.54, -3.91, 30.47], [0.09, -15.17, 6.59], [2.08, -8.95, 8.05], [4.39, -10.15, 8.12], [0.08, -12.64, 8.33], [2.16, -13.97, 8.48], [-0.03, -0.02, 10.34], [2.24, -11.39, 10.28], [4.39, -10.15, 12.37], [2.2, -8.88, 12.37], [2.2, -13.95, 12.37], [0.0, -12.68, 12.37], [0.0, 0.0, 14.43], [2.2, -11.42, 14.43], [2.2, -8.88, 16.5], [4.39, -10.15, 16.5], [0.0, -12.68, 16.5], [2.2, -13.95, 16.5], [0.0, 0.0, 18.56], [2.2, -11.42, 18.56], [4.39, -10.15, 20.62], [2.2, -8.88, 20.62], [2.2, -13.95, 20.62], [0.0, -12.68, 20.62], [0.0, 0.0, 22.69], [2.2, -11.42, 22.69], [2.2, -8.88, 24.75], [4.39, -10.15, 24.75], [0.0, -12.68, 24.75], [2.2, -13.95, 24.75], [6.53, -11.44, 26.81], [2.19, -11.36, 26.81], [4.43, -10.05, 28.93], [2.18, -8.87, 29.25], [2.1, -13.96, 28.63], [0.02, -12.61, 28.73], [2.51, -11.62, 30.81], [-2.21, -1.44, 49.39], [1.73, -4.68, 49.18], [0.47, -2.37, 49.24], [-1.45, -3.97, 49.01], [-0.56, -4.23, 49.28], [0.56, -1.54, 48.76], [-3.29, -5.78, 48.63], [1.41, -4.23, 48.39], [-1.49, -7.79, 48.89], [1.37, -14.26, 49.34], [1.13, -2.6, 47.39], [1.58, -3.26, 46.82], [-1.39, -6.97, 46.99], [-3.29, -9.25, 46.82], [-3.88, -3.99, 46.53], [0.38, -6.48, 46.6], [-2.18, -1.36, 46.82], [-3.75, -3.19, 47.04], [-1.73, -6.33, 46.34], [-0.98, -3.69, 46.05], [-4.01, -5.92, 44.67], [0.05, -1.58, 44.51], [1.7, -4.74, 44.17], [-2.97, -8.32, 44.13], [0.44, -15.0, 44.14], [0.74, -4.84, 44.04], [-0.47, -7.38, 44.03], [-0.6, -1.3, 43.83], [-2.4, -3.95, 43.8], [-2.07, -4.69, 43.23], [1.31, -5.97, 42.81], [4.93, -12.42, 42.25], [-3.46, -3.66, 42.22], [-0.3, -3.29, 42.02], [-1.5, -5.83, 42.01], [-4.49, -5.18, 41.9], [-4.39, -6.15, 41.91], [-2.46, -5.93, 41.87], [-4.06, -3.36, 41.52], [-3.33, -8.54, 41.31], [0.13, -6.92, 40.03], [0.94, -4.46, 39.79], [-0.41, -1.77, 39.45], [-1.61, -3.24, 39.42], [-0.93, -3.94, 39.41], [0.08, -0.94, 39.33], [-3.68, -5.0, 39.3], [0.98, -3.7, 39.18], [-2.39, -7.3, 39.11], [-1.96, -7.99, 38.54], [0.8, -1.98, 38.08], [1.23, -2.67, 37.52], [-2.14, -6.28, 37.45], [2.52, -4.97, 37.32], [-4.54, -3.32, 37.29], [-0.23, -6.04, 37.22], [0.45, -6.73, 37.2], [-4.04, -2.49, 37.17], [-2.16, -5.54, 36.82], [-1.32, -3.12, 36.65], [-4.5, -5.25, 35.29], [-0.53, -0.94, 35.05], [1.18, -4.08, 34.61], [-3.59, -7.59, 34.81], [-3.29, -8.39, 34.37], [0.21, -4.13, 34.49], [-0.97, -6.76, 34.55], [5.31, -11.79, 34.8], [-2.87, -3.3, 34.49], [-2.58, -4.01, 33.88], [0.79, -5.44, 33.1], [1.15, -6.18, 32.57], [-3.98, -3.07, 32.69], [-0.91, -2.36, 32.84], [-2.15, -5.17, 32.59], [-5.02, -5.15, 31.45], [-5.03, -5.42, 32.39], [-3.11, -5.36, 32.58], [-4.0, -2.42, 31.97], [-4.1, -7.89, 31.36], [1.08, -7.15, 49.39], [5.02, -10.38, 49.18], [3.77, -8.08, 49.24], [1.85, -9.68, 49.01], [2.74, -9.94, 49.28], [3.85, -7.25, 48.76], [0.01, -11.49, 48.63], [4.7, -9.94, 48.39], [1.81, -13.5, 48.89], [-1.93, -8.55, 49.34], [4.43, -8.31, 47.39], [4.88, -8.97, 46.82], [1.9, -12.68, 46.99], [0.0, -14.96, 46.82], [-0.59, -9.7, 46.53], [3.68, -12.19, 46.6], [1.12, -7.07, 46.82], [-0.46, -8.9, 47.04], [1.57, -12.04, 46.34], [2.31, -9.4, 46.05], [-0.72, -11.63, 44.67], [3.35, -7.28, 44.51], [4.99, -10.45, 44.17], [0.32, -14.03, 44.13], [-2.86, -9.29, 44.14], [4.04, -10.55, 44.04], [2.83, -13.09, 44.03], [2.7, -7.01, 43.83], [0.9, -9.66, 43.8], [1.22, -10.4, 43.23], [4.6, -11.68, 42.81], [1.64, -6.72, 42.25], [-0.16, -9.36, 42.22], [3.0, -8.99, 42.02], [1.79, -11.53, 42.01], [-1.19, -10.89, 41.9], [-1.09, -11.86, 41.91], [0.84, -11.64, 41.87], [-0.77, -9.07, 41.52], [-0.03, -14.25, 41.31], [3.42, -12.62, 40.03], [4.24, -10.17, 39.79], [2.89, -7.48, 39.45], [1.69, -8.95, 39.42], [2.37, -9.64, 39.41], [3.38, -6.65, 39.33], [-0.38, -10.71, 39.3], [4.28, -9.41, 39.18], [0.91, -13.01, 39.11], [1.34, -13.7, 38.54], [4.1, -7.69, 38.08], [4.53, -8.38, 37.52], [1.16, -11.98, 37.45], [5.82, -10.68, 37.32], [-1.25, -9.03, 37.29], [3.07, -11.75, 37.22], [3.74, -12.44, 37.2], [-0.75, -8.2, 37.17], [1.17, -11.26, 36.81], [2.01, -8.77, 36.65], [-1.09, -10.93, 35.25], [2.94, -6.74, 35.06], [4.77, -9.76, 34.73], [0.01, -13.4, 34.56], [0.09, -14.36, 34.62], [3.81, -9.93, 34.83], [2.46, -12.36, 34.61], [2.26, -6.26, 34.56], [0.55, -8.91, 34.51], [0.69, -9.6, 33.83], [4.21, -10.79, 33.32], [4.36, -11.39, 32.56], [-1.61, -9.35, 32.46], [2.69, -8.37, 32.79], [1.22, -10.85, 32.78], [-1.47, -11.21, 31.4], [-1.4, -11.54, 32.31], [0.28, -11.0, 32.52], [-1.8, -8.4, 32.51], [-0.14, -13.89, 31.66]], "largest_force_eV_per_A": 0.053}, "notes_on_the_results": {"warnings": ["Alone, the slab of SrAgP has states deep in its gap, as a face that isn't fully reconstructed does. Its bare levels, the dipole and the work may therefore be far from a real surface's, and so may the line-up where the crystals hardly bond.", "The joined cell has next to no gap in r²SCAN, so the offsets depend on how the states there are filled.", "The joined cell has rearranged, moving an atom of H in BaO₂H₂ by 1.5 Å, and another search could end elsewhere.", "Alone, the slab of BaO₂H₂ has rearranged, moving an atom of H by 1.6 Å. Its bare levels are that slab's, and the work is measured against it."]}, "run_times": ["structure search with the learned potential PET-MAD and D3 (268 atoms): 1,165 s on 16 vCPUs (AMD EPYC).", "r²SCAN+rVV10 potentials and edges of a bulk crystal in our DFT code, 2 runs (6 to 40 atoms): 4 to 20 s each on 16 vCPUs (AMD EPYC).", "HSE06 band edges of a bulk crystal in our DFT code (6 atoms): 20 s on 16 vCPUs (Intel Xeon).", "HSE06 band edges of a bulk crystal in our DFT code (40 atoms): 34 s on 60 vCPUs (Intel Xeon).", "r²SCAN+rVV10 relaxation of a slab in our DFT code, 2 runs (268 atoms): 2,301 to 4,376 s each on 16 vCPUs (AMD EPYC).", "r²SCAN+rVV10 single point of a slab in our DFT code (268 atoms): 909 s on 60 vCPUs (AMD EPYC).", "r²SCAN+rVV10 relaxation of a slab in our DFT code, 2 runs (108 to 160 atoms): 118 to 210 s each on 16 vCPUs (AMD EPYC, Intel Xeon).", "r²SCAN+rVV10 single point of a slab in our DFT code (108 atoms): 522 s on 16 vCPUs (AMD EPYC).", "r²SCAN+rVV10 single point of a slab in our DFT code (160 atoms): 70 s on 16 vCPUs (AMD EPYC).", "structure search with the learned potential PET-MAD and D3 (268 atoms): 1,057 s on 16 vCPUs (AMD EPYC).", "r²SCAN+rVV10 single point of a slab in our DFT code, 2 runs (268 atoms): 253 to 577 s each on 32 vCPUs (AMD EPYC, Intel Xeon).", "r²SCAN+rVV10 single point of a slab in our DFT code, 3 runs (108 to 160 atoms): 185 to 434 s each on 16 vCPUs (Intel Xeon).", "potentials and band edges of a bulk crystal in our DFT code, in r²SCAN+rVV10, 2 runs (6 to 40 atoms): 5 to 13 s each on 16 vCPUs (Intel Xeon).", "r²SCAN+rVV10 relaxation of a slab in our DFT code (268 atoms): 633 s on 32 vCPUs (Intel Xeon).", "r²SCAN+rVV10 relaxation of a slab in our DFT code (108 atoms): 152 s on 16 vCPUs (Intel Xeon).", "energies of bare slabs, with their faces cut and relaxed, in the learned potential PET-MAD with D3 (108 atoms): 26 s on 4 vCPUs (AMD EPYC).", "HSE06 band edges of SrAgP, at listed points and over the zone, in our DFT code (6 atoms): 11 s on 16 vCPUs (AMD EPYC).", "HSE06 band edges of BaO₂H₂, at listed points and over the zone, in our DFT code (40 atoms): 31 s on 16 vCPUs (AMD EPYC)."]}